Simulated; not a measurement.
{"series": "Single impacts of Ar at 25 eV on a free sheet of graphene, along the normal", "what_changes": "the aim", "about": "These values are gathered from the members' own records, and the series may have further members that aren't given here. A pair of members is compared in the methods that have both. The methods disagree on it if two put it in opposite orders, each by more than any stated margin, and it's otherwise too close to tell if one is within that margin. Signs are counted likewise. A percentage is null where the mean size is within the margin. Agreement between methods doesn't show that they're right.", "quantities": [{"quantity": "the share of its energy that the projectile takes away, in %", "methods_and_checks": ["Each value is from one trajectory of a neutral atom into a slab at rest, by Born–Oppenheimer dynamics in VASP in the functional that is named. In r²SCAN this method passed our check against measured scattering and trapping of noble gases on graphite, which doesn't test damage or sputtering. The periodic cells are small, which can change what leaves and the damage. Such cells were tested against much larger ones with Ar, on a learned potential. Where either cell lost an atom off its top, both lost as many in about 70%. The counts of broken bonds differed by 28% of their mean. Bonds are judged by distance."], "members": [{"member": "a point 0.1 Å from the highest C atom", "note": "In r²SCAN: The Ar is reflected, and keeps 1.48 eV (5.9% of its energy). Nothing else leaves within 173 fs. No bond is left broken or new.", "r²SCAN": 5.9}, {"member": "a point 0.1 Å from the middle of the widest gap between the top atoms", "note": "In r²SCAN: The Ar is reflected, and keeps 1.69 eV (6.7% of its energy). Nothing else leaves within 147 fs. No bond is left broken or new.", "r²SCAN": 6.7}, {"member": "point 1 of an evenly scattered sequence", "note": "In r²SCAN: The Ar is reflected, and keeps 1.60 eV (6.4% of its energy). Nothing else leaves within 158 fs. No bond is left broken or new.", "r²SCAN": 6.4}, {"member": "point 2 of an evenly scattered sequence", "note": "In r²SCAN: The Ar is reflected, and keeps 1.28 eV (5.1% of its energy). Nothing else leaves within 172 fs. No bond is left broken or new.", "r²SCAN": 5.1}]}, {"quantity": "the projectile's greatest depth beneath the host's highest atom, in Å", "methods_and_checks": ["Each value is from one trajectory of a neutral atom into a slab at rest, by Born–Oppenheimer dynamics in VASP in the functional that is named. In r²SCAN this method passed our check against measured scattering and trapping of noble gases on graphite, which doesn't test damage or sputtering."], "members": [{"member": "a point 0.1 Å from the highest C atom", "r²SCAN": -0.75}, {"member": "a point 0.1 Å from the middle of the widest gap between the top atoms", "r²SCAN": -0.86}, {"member": "point 1 of an evenly scattered sequence", "r²SCAN": -0.85}, {"member": "point 2 of an evenly scattered sequence", "r²SCAN": -0.82}]}, {"quantity": "the greatest kinetic energy of any of the slab's atoms, in eV", "methods_and_checks": ["Each value is from one trajectory of a neutral atom into a slab at rest, by Born–Oppenheimer dynamics in VASP in the functional that is named. In r²SCAN this method passed our check against measured scattering and trapping of noble gases on graphite, which doesn't test damage or sputtering."], "members": [{"member": "a point 0.1 Å from the highest C atom", "r²SCAN": 2.92}, {"member": "a point 0.1 Å from the middle of the widest gap between the top atoms", "r²SCAN": 2.18}, {"member": "point 1 of an evenly scattered sequence", "r²SCAN": 2.69}, {"member": "point 2 of an evenly scattered sequence", "r²SCAN": 3.38}]}, {"quantity": "the potential energy at the step with the greatest force on the projectile, in eV", "methods_and_checks": ["Single points in VASP on structures from one r²SCAN trajectory for each member, counted from the slab at rest and the projectile far away. All the methods share those structures, and what an impact leaves is partly chance, so their agreement doesn't make a jump between members a trend. No such energy has been checked against a measurement."], "members": [{"member": "a point 0.1 Å from the highest C atom", "r²SCAN": 12.49, "r²SCAN+rVV10": 12.33, "PBEsol": 11.63, "RPBE": 12.82}, {"member": "a point 0.1 Å from the middle of the widest gap between the top atoms", "r²SCAN": 14.74, "r²SCAN+rVV10": 14.58, "PBEsol": 13.65, "RPBE": 14.92}, {"member": "point 1 of an evenly scattered sequence", "r²SCAN": 13.87, "r²SCAN+rVV10": 13.71, "PBEsol": 12.82, "RPBE": 14.06}, {"member": "point 2 of an evenly scattered sequence", "r²SCAN": 13.53, "r²SCAN+rVV10": 13.37, "PBEsol": 12.55, "RPBE": 13.75}], "agreement": {"margin": 0.2, "all methods": {"on_each_member's_sign": {"agree": 4, "disagree": 0}, "on_each_pair's_order": {"agree": 6, "disagree": 0}}, "r²SCAN+rVV10 against r²SCAN": {"on_each_member's_sign": {"agree": 4, "disagree": 0}, "on_each_pair's_order": {"agree": 6, "disagree": 0}, "mean_difference": -0.16, "mean_absolute_difference_as_percent_of_the_mean_size": 1.2, "mean_absolute_difference_in_changes_between_members_as_percent_of_their_mean_size": 0.0}, "PBEsol against r²SCAN": {"on_each_member's_sign": {"agree": 4, "disagree": 0}, "on_each_pair's_order": {"agree": 6, "disagree": 0}, "mean_difference": -0.995, "mean_absolute_difference_as_percent_of_the_mean_size": 7.3, "mean_absolute_difference_in_changes_between_members_as_percent_of_their_mean_size": 10.7}, "RPBE against r²SCAN": {"on_each_member's_sign": {"agree": 4, "disagree": 0}, "on_each_pair's_order": {"agree": 6, "disagree": 0}, "mean_difference": 0.23, "mean_absolute_difference_as_percent_of_the_mean_size": 1.7, "mean_absolute_difference_in_changes_between_members_as_percent_of_their_mean_size": 6.8}}}]}